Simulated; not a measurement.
{"series": "Ordered monolayers: R–COOH → RCOO* + ½ H₂; bare Ag(111); 4.63 molecules per nm²", "what_changes": "the tail", "about": "These values are gathered from the members' own records, and the series may have further members that aren't given here. A pair of members is compared in the methods that have both. The methods disagree on it if two put it in opposite orders, each by more than any stated margin, and it's otherwise too close to tell if one is within that margin. Signs are counted likewise. A percentage is null where the mean size is within the margin. Agreement between methods doesn't show that they're right.", "quantities": [{"quantity": "the energy of the equation, per molecule, in eV", "methods_and_checks": ["Plane-wave PAW DFT in VASP 6.6.1, at 0 K with no vibrations. rev-vdW-DF2 relaxed the structures, and r²SCAN+rVV10, optB88-vdW and BEEF-vdW are single points on those. These calculations missed our marks against measured monolayers, as their changes of work function are off by 69 to 87%, mostly too negative, and their energies are unchecked. A second, harder search of 55 random layers found a packing over 0.1 eV lower for 3 of them, by up to 0.3 eV (16%). It moved their changes of work function, which depend strongly on the packing, by about 0.14 eV (12%) on average, and by up to 1.6 eV."], "members": [{"member": "R = ethyl", "rev-vdW-DF2": -0.38, "r²SCAN+rVV10": -0.57, "optB88-vdW": -0.57, "BEEF-vdW": -0.16}, {"member": "R = butyl", "rev-vdW-DF2": -0.47, "r²SCAN+rVV10": -0.7, "optB88-vdW": -0.72, "BEEF-vdW": -0.24}, {"member": "R = phenyl", "rev-vdW-DF2": -0.66, "r²SCAN+rVV10": -0.92, "optB88-vdW": -0.92, "BEEF-vdW": -0.41}, {"member": "R = benzyl", "rev-vdW-DF2": -0.65, "r²SCAN+rVV10": -0.89, "optB88-vdW": -0.94, "BEEF-vdW": -0.31}, {"member": "R = octyl", "rev-vdW-DF2": -0.81, "r²SCAN+rVV10": -1.05, "optB88-vdW": -1.21, "BEEF-vdW": -0.48}, {"member": "R = 11-aminoundecyl", "rev-vdW-DF2": -1.16, "r²SCAN+rVV10": -1.42, "optB88-vdW": -1.69, "BEEF-vdW": -0.75}, {"member": "R = 11-hydroxyundecyl", "rev-vdW-DF2": -1.15, "r²SCAN+rVV10": -1.41, "optB88-vdW": -1.68, "BEEF-vdW": -0.72}, {"member": "R = undec-10-enyl", "rev-vdW-DF2": -1.03, "r²SCAN+rVV10": -1.27, "optB88-vdW": -1.51, "BEEF-vdW": -0.67}, {"member": "R = undecyl", "rev-vdW-DF2": -1.05, "r²SCAN+rVV10": -1.29, "optB88-vdW": -1.56, "BEEF-vdW": -0.68}, {"member": "R = 12,12,12-trifluorododecyl", "rev-vdW-DF2": -1.17, "r²SCAN+rVV10": -1.47, "optB88-vdW": -1.76, "BEEF-vdW": -0.75}, {"member": "R = biphenyl-4-yl", "rev-vdW-DF2": -1.01, "r²SCAN+rVV10": -1.27, "optB88-vdW": -1.4, "BEEF-vdW": -0.65}, {"member": "R = dodecyl", "rev-vdW-DF2": -1.14, "r²SCAN+rVV10": -1.38, "optB88-vdW": -1.67, "BEEF-vdW": -0.75}, {"member": "R = octadecyl", "rev-vdW-DF2": -1.67, "r²SCAN+rVV10": -1.91, "optB88-vdW": -2.42, "BEEF-vdW": -1.14}], "agreement": {"margin": 0.1, "all methods": {"on_each_member's_sign": {"agree": 13, "disagree": 0}, "on_each_pair's_order": {"agree": 53, "disagree": 0, "too_close_to_tell": 25}}, "r²SCAN+rVV10 against rev-vdW-DF2": {"on_each_member's_sign": {"agree": 13, "disagree": 0}, "on_each_pair's_order": {"agree": 65, "disagree": 0, "too_close_to_tell": 13}, "mean_difference": -0.246, "mean_absolute_difference_as_percent_of_the_mean_size": 25.9, "mean_absolute_difference_in_changes_between_members_as_percent_of_their_mean_size": 6.4}, "optB88-vdW against rev-vdW-DF2": {"on_each_member's_sign": {"agree": 13, "disagree": 0}, "on_each_pair's_order": {"agree": 65, "disagree": 0, "too_close_to_tell": 13}, "mean_difference": -0.438, "mean_absolute_difference_as_percent_of_the_mean_size": 46.2, "mean_absolute_difference_in_changes_between_members_as_percent_of_their_mean_size": 46.9}, "BEEF-vdW against rev-vdW-DF2": {"on_each_member's_sign": {"agree": 13, "disagree": 0}, "on_each_pair's_order": {"agree": 53, "disagree": 0, "too_close_to_tell": 25}, "mean_difference": 0.357, "mean_absolute_difference_as_percent_of_the_mean_size": 37.6, "mean_absolute_difference_in_changes_between_members_as_percent_of_their_mean_size": 25.2}}}, {"quantity": "the change of work function, in eV", "methods_and_checks": ["Plane-wave PAW DFT in VASP 6.6.1, at 0 K with no vibrations. rev-vdW-DF2 relaxed the structures, and r²SCAN+rVV10, optB88-vdW and BEEF-vdW are single points on those. These calculations missed our marks against measured monolayers, as their changes of work function are off by 69 to 87%, mostly too negative, and their energies are unchecked. A second, harder search of 55 random layers found a packing over 0.1 eV lower for 3 of them, by up to 0.3 eV (16%). It moved their changes of work function, which depend strongly on the packing, by about 0.14 eV (12%) on average, and by up to 1.6 eV."], "members": [{"member": "R = ethyl", "rev-vdW-DF2": -0.16, "r²SCAN+rVV10": -0.07, "optB88-vdW": -0.13, "BEEF-vdW": 0.08}, {"member": "R = butyl", "rev-vdW-DF2": -0.49, "r²SCAN+rVV10": -0.4, "optB88-vdW": -0.48, "BEEF-vdW": -0.25}, {"member": "R = phenyl", "rev-vdW-DF2": -0.79, "r²SCAN+rVV10": -0.72, "optB88-vdW": -0.75, "BEEF-vdW": -0.57}, {"member": "R = benzyl", "rev-vdW-DF2": -0.2, "r²SCAN+rVV10": -0.12, "optB88-vdW": -0.16, "BEEF-vdW": 0.04}, {"member": "R = octyl", "rev-vdW-DF2": -0.49, "r²SCAN+rVV10": -0.41, "optB88-vdW": -0.48, "BEEF-vdW": -0.26}, {"member": "R = 11-aminoundecyl", "rev-vdW-DF2": -0.47, "r²SCAN+rVV10": -0.39, "optB88-vdW": -0.45, "BEEF-vdW": -0.22}, {"member": "R = 11-hydroxyundecyl", "rev-vdW-DF2": 0.05, "r²SCAN+rVV10": 0.12, "optB88-vdW": 0.06, "BEEF-vdW": 0.29}, {"member": "R = undec-10-enyl", "rev-vdW-DF2": -0.15, "r²SCAN+rVV10": -0.05, "optB88-vdW": -0.14, "BEEF-vdW": 0.09}, {"member": "R = undecyl", "rev-vdW-DF2": -0.52, "r²SCAN+rVV10": -0.44, "optB88-vdW": -0.51, "BEEF-vdW": -0.28}, {"member": "R = 12,12,12-trifluorododecyl", "rev-vdW-DF2": 1.09, "r²SCAN+rVV10": 1.18, "optB88-vdW": 1.11, "BEEF-vdW": 1.34}, {"member": "R = biphenyl-4-yl", "rev-vdW-DF2": -0.87, "r²SCAN+rVV10": -0.81, "optB88-vdW": -0.81, "BEEF-vdW": -0.65}, {"member": "R = dodecyl", "rev-vdW-DF2": -0.62, "r²SCAN+rVV10": -0.54, "optB88-vdW": -0.61, "BEEF-vdW": -0.39}, {"member": "R = octadecyl", "rev-vdW-DF2": -0.5, "r²SCAN+rVV10": -0.41, "optB88-vdW": -0.45, "BEEF-vdW": -0.26}], "agreement": {"margin": 0.3, "all methods": {"on_each_member's_sign": {"agree": 4, "disagree": 0, "too_close_to_tell": 9}, "on_each_pair's_order": {"agree": 43, "disagree": 0, "too_close_to_tell": 35}}, "r²SCAN+rVV10 against rev-vdW-DF2": {"on_each_member's_sign": {"agree": 9, "disagree": 0, "too_close_to_tell": 4}, "on_each_pair's_order": {"agree": 46, "disagree": 0, "too_close_to_tell": 32}, "mean_difference": 0.0815, "mean_absolute_difference_as_percent_of_the_mean_size": 16.6, "mean_absolute_difference_in_changes_between_members_as_percent_of_their_mean_size": 2.4}, "optB88-vdW against rev-vdW-DF2": {"on_each_member's_sign": {"agree": 9, "disagree": 0, "too_close_to_tell": 4}, "on_each_pair's_order": {"agree": 44, "disagree": 0, "too_close_to_tell": 34}, "mean_difference": 0.0246, "mean_absolute_difference_as_percent_of_the_mean_size": 5.0, "mean_absolute_difference_in_changes_between_members_as_percent_of_their_mean_size": 3.9}, "BEEF-vdW against rev-vdW-DF2": {"on_each_member's_sign": {"agree": 4, "disagree": 0, "too_close_to_tell": 9}, "on_each_pair's_order": {"agree": 45, "disagree": 0, "too_close_to_tell": 33}, "mean_difference": 0.237, "mean_absolute_difference_as_percent_of_the_mean_size": 48.1, "mean_absolute_difference_in_changes_between_members_as_percent_of_their_mean_size": 2.0}}}]}